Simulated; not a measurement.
{"material": "amorphous Si₅₂Al₄₈ oxynitride with 22% N", "family": "silicate, aluminate and oxynitride glasses", "design": {"Al": 48, "Mg": 0, "Sr": 0, "La": 0, "Y": 0, "Sc": 0, "Ta": 0, "Ti": 0, "nitrogen": 22}, "nominal_atomic_percent": {"Si": 20.11, "Al": 18.56, "O": 47.83, "N": 13.49}, "method": "One small cell of this glass, which a learned potential quenched from the melt. r²SCAN in the DFT code relaxed the atoms without spin, in a cell whose volume the potential had set, and HSE06 was run on the result. A gap lies between a cell's highest filled and lowest empty levels at Γ, so tail and defect states count. The formation energy is from the elements' crystals and O₂ and N₂ molecules, with no correction. The quench is many orders of magnitude faster than any real melt's, and the glass has no hydrogen or pores, so a deposited film may be denser or lighter. This composition may crystallise, unmix or lose nitrogen when it is really melted.", "check_against_measurements": "None of these values has been checked against measurements.", "atoms_in_the_cell": {"Al": 15, "N": 11, "O": 40, "Si": 17}, "shows_crystalline_order": false, "formation_energy_ev_per_atom": -2.538, "r2scan_gap_ev": 2.869, "hse06_gap_ev": 3.811, "relaxation": {"converged": true, "steps": 6, "energy_change_ev": -0.116, "largest_force_left_ev_per_angstrom": 0.022}, "structure_from_the_learned_potential": {"cubic_cell_side_angstrom": 10.103, "positions_angstrom": {"Al": [[6.707, 5.685, 3.785], [6.535, 9.055, 4.827], [8.83, 1.0, 5.585], [5.572, 3.802, 5.576], [9.863, 5.68, 3.356], [4.51, 1.099, 3.871], [0.556, 8.479, 2.915], [5.537, 8.581, 2.304], [1.519, 6.904, 5.531], [8.751, 1.949, 8.232], [7.798, 5.306, 1.091], [3.814, 0.362, 0.716], [1.551, 3.959, 5.002], [8.711, 4.092, 5.867], [2.031, 9.069, 8.716]], "N": [[10.094, 7.334, 4.519], [3.142, 0.277, 4.806], [9.195, 4.984, 7.421], [4.551, 7.237, 3.143], [7.699, 6.229, 9.653], [1.577, 2.841, 0.96], [1.201, 5.096, 9.435], [8.467, 7.643, 7.165], [3.658, 5.964, 0.88], [5.959, 10.064, 3.354], [5.123, 3.631, 10.085]], "O": [[0.486, 1.047, 5.515], [3.529, 1.326, 2.223], [3.061, 9.386, 7.399], [5.047, 2.535, 4.581], [6.609, 2.203, 1.805], [5.039, 5.432, 4.89], [1.913, 2.554, 3.832], [2.422, 5.55, 4.602], [1.311, 6.463, 7.15], [2.313, 0.446, 9.842], [7.432, 2.24, 9.303], [0.961, 0.033, 3.172], [7.195, 4.482, 5.088], [2.471, 7.622, 9.534], [8.057, 1.578, 4.066], [8.24, 5.754, 2.806], [9.985, 4.439, 4.64], [6.109, 5.079, 2.041], [1.468, 3.906, 6.728], [5.247, 0.905, 10.081], [7.185, 7.301, 4.69], [6.928, 8.004, 1.547], [5.271, 9.145, 5.954], [9.57, 8.102, 1.643], [3.18, 7.66, 5.435], [8.205, 0.171, 1.775], [0.905, 5.143, 2.165], [3.741, 3.889, 2.439], [8.227, 9.047, 9.577], [2.002, 7.635, 2.535], [8.558, 2.517, 6.538], [4.095, 8.808, 1.244], [9.08, 4.09, 0.8], [0.407, 9.054, 8.295], [8.28, 9.365, 5.155], [3.007, 2.666, 8.691], [0.305, 2.037, 8.835], [5.144, 3.573, 7.243], [8.529, 0.335, 7.416], [3.636, 5.281, 8.438]], "Si": [[8.364, 6.221, 8.206], [8.943, 9.041, 8.145], [0.569, 4.326, 0.788], [0.793, 5.018, 7.727], [2.631, 2.735, 2.28], [3.675, 9.253, 5.957], [3.867, 6.442, 4.447], [7.281, 1.057, 2.772], [3.394, 7.361, 1.835], [8.651, 7.764, 5.43], [2.687, 6.033, 9.554], [8.245, 8.788, 1.071], [6.182, 2.217, 0.192], [1.746, 2.034, 9.52], [4.689, 4.648, 1.318], [4.249, 3.754, 8.558], [1.59, 0.838, 4.397]]}}, "structure_relaxed_by_dft": {"cubic_cell_side_angstrom": 10.103, "positions_angstrom": {"Al": [[6.72, 5.666, 3.786], [6.538, 9.052, 4.826], [8.844, 1.008, 5.606], [5.575, 3.792, 5.599], [9.867, 5.665, 3.356], [4.515, 1.101, 3.867], [0.549, 8.49, 2.866], [5.529, 8.587, 2.311], [1.503, 6.887, 5.541], [8.747, 1.95, 8.248], [7.792, 5.305, 1.061], [3.813, 0.359, 0.704], [1.548, 3.937, 5.016], [8.719, 4.094, 5.893], [2.008, 9.061, 8.708]], "N": [[10.096, 7.332, 4.502], [3.145, 0.271, 4.797], [9.186, 4.989, 7.43], [4.53, 7.234, 3.139], [7.631, 6.218, 9.63], [1.581, 2.851, 0.953], [1.212, 5.104, 9.436], [8.465, 7.645, 7.168], [3.658, 5.957, 0.867], [5.966, 10.076, 3.356], [5.134, 3.629, 10.09]], "O": [[0.508, 1.057, 5.527], [3.536, 1.337, 2.216], [3.018, 9.394, 7.372], [5.045, 2.529, 4.596], [6.632, 2.219, 1.821], [5.041, 5.434, 4.902], [1.933, 2.551, 3.834], [2.42, 5.541, 4.611], [1.311, 6.466, 7.161], [2.317, 0.446, 9.829], [7.431, 2.234, 9.318], [0.938, 0.036, 3.174], [7.199, 4.469, 5.101], [2.486, 7.62, 9.518], [8.062, 1.593, 4.089], [8.242, 5.734, 2.797], [9.988, 4.428, 4.647], [6.105, 5.075, 2.058], [1.474, 3.911, 6.735], [5.27, 0.894, 0.02], [7.199, 7.296, 4.686], [6.932, 8.03, 1.574], [5.268, 9.115, 5.95], [9.565, 8.091, 1.605], [3.155, 7.655, 5.427], [8.235, 0.182, 1.808], [0.907, 5.125, 2.17], [3.749, 3.89, 2.442], [8.195, 9.104, 9.586], [1.99, 7.644, 2.474], [8.559, 2.518, 6.551], [4.092, 8.806, 1.247], [9.087, 4.112, 0.763], [0.38, 9.033, 8.311], [8.285, 9.372, 5.138], [3.017, 2.673, 8.703], [0.315, 2.04, 8.821], [5.168, 3.535, 7.26], [8.528, 0.337, 7.409], [3.663, 5.28, 8.429]], "Si": [[8.325, 6.216, 8.201], [8.915, 9.044, 8.153], [0.568, 4.33, 0.783], [0.779, 5.025, 7.733], [2.634, 2.741, 2.268], [3.669, 9.253, 5.952], [3.863, 6.433, 4.454], [7.304, 1.071, 2.782], [3.392, 7.351, 1.812], [8.655, 7.776, 5.435], [2.709, 6.03, 9.525], [8.239, 8.823, 1.071], [6.19, 2.216, 0.215], [1.75, 2.039, 9.514], [4.697, 4.649, 1.31], [4.263, 3.757, 8.562], [1.592, 0.833, 4.395]]}}, "run_times": ["a learned potential's quench at 7 K/ps in LAMMPS, 4 melts to a run, 4 runs (398 to 401 atoms): 3,716 to 3,950 s each on 4 vCPUs (AMD EPYC).", "a learned potential's quench of 6 small cells in LAMMPS (80 atoms): 236 s on 4 vCPUs (AMD EPYC).", "r²SCAN relaxation, 6 runs (78 to 83 atoms): 14 to 52 s each on 16 vCPUs (AMD EPYC, Intel Xeon).", "r²SCAN single point, 6 runs (78 to 83 atoms): 5 to 7 s each on 16 vCPUs (AMD EPYC).", "HSE06 single point, 6 runs (78 to 83 atoms): 10 to 15 s each on 16 vCPUs (AMD EPYC)."]}